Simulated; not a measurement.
{"material": "P-4m2 HgCdTe₂(100) [zincblende (110)] on Fm-3m SrO(100)", "family": "junctions of semiconductors and insulators", "design": {"substrate": "SrO", "film": "HgCdTe2", "fit": 1}, "method": "One abrupt interface between two stoichiometric slabs in vacuum, at 0 K, with the film strained to the substrate. Indices are on the axes of each space group's standard setting. Each crystal was relaxed beforehand in r²SCAN+rVV10 in VASP. The learned potential PET-MAD ranked its faces and endings, and with D3 chose the arrangement, and but for magnetic metals and some other magnets set the film's thinning and inner displacements and each slab's far face, which DFT holds as they are. r²SCAN+rVV10 in our DFT code (PAW, 480 eV, dipole correction) relaxed up to 6 Å on each side of the interface, and the same atoms of each slab alone, for up to three pairs of endings. The values are those of the pair with the highest work of separation less the cost of its two cuts, which is the potential's less what the bare slabs gain in DFT. Band edges are those of the unstrained bulk crystals in HSE06, plus any spin–orbit shift from r²SCAN in VASP, lined up by the atoms' potentials in each slab's middle, and followed to the interface along any field there.", "check_against_measurements": {"summary": "The valence offsets were compared with published measurements on 103 pairs, whatever face was measured, and the conduction offsets on 40, many of them derived from measured gaps. They were 0.91 and 0.93 eV off (root mean square). Half of the valence offsets were within 0.38 eV, but 19 missed by over 1 eV, and the worst by 3.9 eV. Sorted afterwards, those with a face that is said to be made neutral by a partly filled plane, or with a warning of a field, did no better than predicting no change, and those with a gap of over 6 eV were about 1.2 eV off. The work and the dipole are unchecked. About a fifth of the library was added after this comparison: most of its magnets, ordered alloys and semimetals, every crystal of over 24 atoms, and those with Pr, Nd or a noble gas.", "properties": {"valence offset": {"bar": "missed, with a mean error in a change of 0.92 eV, against a bar of 0.35 and 1.76 for predicting no change", "least_change_taken_as_resolved": "0.95 eV"}, "conduction offset": {"bar": "missed, with a mean error in a change of 0.70 eV, against a bar of 0.35 and 1.42 for predicting no change", "least_change_taken_as_resolved": "0.95 eV"}}}, "known_limit": "Our DFT code often warns that a k-mesh, which is shifted off Γ, lacks the crystal's symmetry. For 107 bulk crystals with that warning, the HSE06 gaps were within 0.1 eV of VASP's. Its effect on the slabs is untested.", "warnings": ["Spin–orbit coupling may close or invert HgCdTe₂'s gap, which these edges don't allow for, so they may be out by a few tenths of an eV.", "Under this face, HgCdTe₂'s ordered cell has planes with unlike shares of Hg and Cd, where a random alloy's are alike. So its bare levels and the values belong to this ordering and ending, and needn't be the alloy's.", "HgCdTe₂ is a small ordered cell, which stands for a crystal whose mixed atoms are usually disordered. Its gap and band edges may differ from a random one's by a few tenths of an eV.", "Nothing tests how far the two crystals would react in time, or whether this interface could be grown. Other faces, endings or oxygen contents can give very different values."], "substrate": {"formula": "SrO", "space_group": "Fm-3m", "lattice_lengths_A": [5.149, 5.149, 5.149], "face": "(100)", "cells_in_the_ending": 1, "outer_planes_before_relaxing": "SrO, SrO at 2.6 Å", "on_the_relaxed_bare_face": "each element's outermost atom lies at a depth of 0.0 Å for Sr and 0.1 Å for O", "hse06_gap_eV": 4.77, "r2scan_rvv10_gap_without_spin_orbit_coupling_eV": 3.75, "spin_orbit_coupling_included": true, "bare_ionisation_energy_eV": 4.81, "bare_electron_affinity_eV": 0.04}, "film": {"formula": "HgCdTe2", "space_group": "P-4m2", "lattice_lengths_A": [4.609, 4.609, 6.555], "face": "(100)", "cells_in_the_ending": 1, "outer_planes_before_relaxing": "CdTe, HgTe at 2.3 Å", "on_the_relaxed_bare_face": "each element's outermost atom lies at a depth of 0.0 Å for Te, 0.8 Å for Cd and 2.4 Å for Hg", "note": "The lattice lengths are the unstrained crystal's, and the bare levels the strained film's.", "hse06_gap_eV": 0.43, "r2scan_rvv10_gap_without_spin_orbit_coupling_eV": 0.29, "spin_orbit_coupling_included": true, "bare_ionisation_energy_eV": 5.09, "bare_electron_affinity_eV": 4.66}, "fit": "4 cells of HgCdTe₂(100) on 9 of SrO(100), with [02-1] along [011], in 119.3 Å² and 206 atoms; the film is strained by +2.2% and −3.5% in the plane and +0.5% along its normal", "values": {"valence_offset_eV": 1.72, "conduction_offset_eV": -2.62, "work_of_separation_J_per_m2": 0.41, "shortest_distance_across_A": 2.22, "interface_dipole_eV": 2.0, "alignment": "straddling (type I), with the lower conduction edge in HgCdTe₂ and the higher valence edge in HgCdTe₂"}, "standard_errors": {}, "definitions": {"valence_offset_eV": "The film's valence edge less the substrate's.", "conduction_offset_eV": "The film's conduction edge less the substrate's.", "work_of_separation_J_per_m2": "The energy to part the interface into two relaxed slabs, with the film still strained.", "shortest_distance_across_A": "The shortest distance between an atom of the substrate and one of the film.", "interface_dipole_eV": "How far joining raises the film's levels against the substrate's, from where a common vacuum level puts them."}, "search": ["the learned potential PET-MAD, with D3's dispersion, relaxed 32 placings of 2 pairs of endings, and has a work of separation of 0.45 J/m² for this one", "SrO ends, before relaxing and in one cell of its face, in SrO, SrO at 2.6 Å", "HgCdTe₂ ends, before relaxing and in one cell of its face, in CdTe, HgTe at 2.3 Å", "HgCdTe₂'s indices are on its ordered cell's axes, and its (100) is the (110) face of its parent zincblende"], "other_endings": ["in the same DFT with HgCdTe₂ ending in HgTe, CdTe at 2.3 Å, which ranks 0.14 J/m² behind: valence offset +0.25 eV, conduction offset −4.09 eV, dipole +0.65 eV and work of separation 0.27 J/m², with a bare ionisation energy of 5.21 eV for HgCdTe₂ and Te–O nearest across (its joined cell's furthest atom, of Hg, moved 0.78 Å; less sure, for charge in r²SCAN's own bands)"], "bonding": "shortest distance across 2.22 Å (Cd–O, the film's atom first); contacts within 1.17 times their covalent radii and 0.7 Å of both atoms' shortest: Cd–O 1.7 per nm² at 2.22–2.25 Å, Te–Sr 5.0 per nm² at 3.42–3.85 Å", "structure": {"cell_A": [[-10.922, 0.0, 0.0], [-3.641, -10.922, 0.0], [0.0, 0.0, 53.76]], "symbols": "Sr O Sr O Sr O Sr O Sr O Sr O Sr O Sr O Sr O Sr O Sr O Sr O Sr O Sr O Sr O Sr O Sr O Sr O Sr O Sr O Sr O Sr O Sr O Sr O Sr O Sr O Sr O Sr O Sr O Sr O Sr O Sr O Sr O Sr O Sr O Sr O Sr O Sr O Sr O Sr O Sr O Sr O Sr O Sr O Sr O Sr O Sr O Sr O Sr O Sr O Sr O Sr O Sr O Sr O Sr O Sr O Sr O Sr O Sr O Sr O Sr O Sr O Sr O Hg Te Cd Te Hg Te Cd Te Hg Te Cd Te Hg Te Cd Te Hg Te Cd Te Hg Te Cd Te Hg Te Cd Te Hg Te Cd Te Hg Te Cd Te Hg Te Cd Te Hg Te Cd Te Hg Te Cd Te Hg Te Cd Te Hg Te Cd Te Hg Te Cd Te Hg Te Cd Te Hg Te Cd Te Hg Te Cd Te Hg Te Cd Te Hg Te Cd Te", "substrate_atoms": 126, "positions_from_the_learned_potential_A": [[-10.92, -7.28, 7.15], [-9.1, -5.47, 7.22], [-9.1, -5.46, 9.7], [-10.92, -7.28, 9.7], [-10.92, -7.28, 12.28], [-9.1, -5.46, 12.28], [-9.1, -5.46, 14.86], [-10.92, -7.28, 14.86], [-10.92, -7.28, 17.43], [-9.1, -5.46, 17.43], [-9.1, -5.45, 20.0], [-10.92, -7.27, 20.03], [-10.93, -7.26, 22.58], [-9.1, -5.51, 23.06], [-10.92, -3.64, 7.15], [-9.1, -1.82, 7.22], [-9.1, -1.82, 9.7], [-10.92, -3.64, 9.7], [-10.92, -3.64, 12.28], [-9.1, -1.82, 12.28], [-9.1, -1.82, 14.86], [-10.92, -3.64, 14.86], [-10.92, -3.64, 17.43], [-9.1, -1.82, 17.43], [-9.11, -1.84, 20.01], [-10.9, -3.68, 20.02], [-10.98, -3.56, 22.77], [-9.06, -1.88, 22.37], [-7.28, -7.28, 7.15], [-5.46, -5.47, 7.22], [-5.46, -5.46, 9.7], [-7.28, -7.28, 9.7], [-7.28, -7.28, 12.28], [-5.46, -5.46, 12.28], [-5.46, -5.46, 14.86], [-7.28, -7.28, 14.86], [-7.28, -7.28, 17.43], [-5.46, -5.46, 17.43], [-5.45, -5.46, 19.99], [-7.3, -7.25, 20.0], [-7.22, -7.37, 22.56], [-5.46, -5.41, 22.36], [-7.28, -3.64, 7.15], [-5.46, -1.82, 7.22], [-5.46, -1.82, 9.7], [-7.28, -3.64, 9.7], [-7.28, -3.64, 12.28], [-5.46, -1.82, 12.28], [-5.46, -1.82, 14.86], [-7.28, -3.64, 14.86], [-7.28, -3.64, 17.43], [-5.46, -1.82, 17.43], [-5.46, -1.83, 20.02], [-7.31, -3.68, 20.01], [-7.24, -3.63, 22.65], [-5.46, -1.82, 22.49], [-10.92, -10.92, 7.15], [-9.1, -9.11, 7.22], [-9.1, -9.1, 9.7], [-10.92, -10.92, 9.7], [-7.28, 0.0, 12.28], [-9.1, -9.1, 12.28], [-9.1, -9.1, 14.86], [-7.28, 0.0, 14.86], [-7.28, 0.0, 17.43], [-9.1, -9.1, 17.43], [-9.1, -9.12, 19.97], [-10.95, -10.9, 20.02], [-7.24, -0.07, 22.62], [-9.11, -9.06, 22.31], [-3.64, -7.28, 7.15], [-12.74, -5.47, 7.22], [-1.82, -5.46, 9.7], [-3.64, -7.28, 9.7], [-3.64, -7.28, 12.28], [-1.82, -5.46, 12.28], [-1.82, -5.46, 14.86], [-3.64, -7.28, 14.86], [-3.64, -7.28, 17.43], [-12.74, -5.46, 17.43], [-1.83, -5.45, 20.03], [-3.62, -7.32, 20.02], [-3.71, -7.19, 22.74], [-12.73, -5.49, 22.44], [-3.64, -3.64, 7.15], [-1.82, -1.82, 7.22], [-1.82, -1.82, 9.7], [-3.64, -3.64, 9.7], [-3.64, -3.64, 12.28], [-1.82, -1.82, 12.28], [-1.82, -1.82, 14.86], [-3.64, -3.64, 14.86], [-3.64, -3.64, 17.43], [-1.82, -1.82, 17.43], [-1.81, -1.82, 20.01], [-3.63, -3.62, 19.98], [-3.63, -3.64, 22.57], [-1.81, -1.77, 22.44], [-7.28, -10.92, 7.15], [-5.46, -9.11, 7.22], [-5.46, -9.1, 9.7], [-7.28, -10.92, 9.7], [-3.64, 0.0, 12.28], [-5.46, -9.1, 12.28], [-5.46, -9.1, 14.86], [-3.64, 0.0, 14.86], [-3.64, 0.0, 17.43], [-5.46, -9.1, 17.43], [-5.45, -9.11, 20.02], [-3.64, -0.02, 20.0], [-3.66, -0.0, 22.64], [-5.45, -9.12, 22.47], [-3.64, -10.92, 7.15], [-12.74, -9.11, 7.22], [-12.74, -9.1, 9.7], [-3.64, -10.92, 9.7], [0.0, 0.0, 12.28], [-12.74, -9.1, 12.28], [-12.74, -9.1, 14.86], [0.0, 0.0, 14.86], [0.0, 0.0, 17.43], [-12.74, -9.1, 17.43], [-12.75, -9.09, 20.02], [-14.53, -10.88, 20.02], [-0.04, -0.01, 22.6], [-12.74, -9.04, 22.94], [-4.97, -7.99, 45.78], [-5.97, -2.24, 46.61], [-5.24, -3.42, 44.15], [-6.07, -6.15, 44.04], [-5.21, -7.6, 41.76], [-6.04, -2.13, 41.75], [-5.21, -3.51, 39.44], [-6.06, -6.22, 39.44], [-5.21, -7.6, 37.12], [-6.04, -2.13, 37.12], [-5.21, -3.51, 34.8], [-6.06, -6.22, 34.81], [-5.21, -7.6, 32.49], [-6.04, -2.13, 32.49], [-5.21, -3.51, 30.17], [-6.06, -6.22, 30.18], [-5.17, -7.58, 27.87], [-6.04, -1.94, 27.97], [-4.89, -3.77, 26.32], [-5.91, -6.2, 25.51], [-12.25, -5.26, 45.78], [-5.97, -10.43, 46.61], [-1.6, -0.69, 44.15], [-2.43, -3.42, 44.04], [-12.49, -4.87, 41.76], [-6.04, -10.32, 41.75], [-1.57, -0.78, 39.44], [-2.42, -3.49, 39.44], [-12.49, -4.87, 37.12], [-6.04, -10.32, 37.12], [-1.57, -0.78, 34.8], [-2.42, -3.49, 34.81], [-12.49, -4.87, 32.49], [-6.04, -10.32, 32.49], [-1.57, -0.78, 30.17], [-2.42, -3.49, 30.18], [-12.49, -5.1, 27.99], [-6.18, -10.23, 27.97], [-1.2, -1.05, 26.38], [-2.21, -3.52, 25.65], [-8.61, -2.53, 45.78], [-13.25, -7.7, 46.61], [-12.52, -8.88, 44.15], [-9.71, -0.69, 44.04], [-8.85, -2.14, 41.76], [-13.32, -7.59, 41.75], [-12.49, -8.97, 39.44], [-9.7, -0.76, 39.44], [-8.85, -2.14, 37.12], [-13.32, -7.59, 37.12], [-12.49, -8.97, 34.8], [-9.7, -0.76, 34.81], [-8.85, -2.14, 32.49], [-13.32, -7.59, 32.49], [-12.49, -8.97, 30.17], [-9.7, -0.76, 30.18], [-8.85, -2.32, 28.01], [-13.25, -7.79, 27.61], [-12.39, -9.2, 25.2], [-9.51, -1.01, 25.52], [-8.61, -10.72, 45.78], [-9.61, -4.97, 46.61], [-8.88, -6.15, 44.15], [-9.71, -8.88, 44.04], [-8.85, -10.33, 41.76], [-9.68, -4.86, 41.75], [-8.85, -6.24, 39.44], [-9.7, -8.95, 39.44], [-8.85, -10.33, 37.12], [-9.68, -4.86, 37.12], [-8.85, -6.24, 34.8], [-9.7, -8.95, 34.81], [-8.85, -10.33, 32.49], [-9.68, -4.86, 32.49], [-8.85, -6.24, 30.17], [-9.7, -8.95, 30.18], [-9.1, -9.98, 27.72], [-9.65, -4.99, 27.71], [-8.8, -6.05, 25.22], [-9.45, -9.02, 25.21]], "relaxed_positions_A": [[-10.92, -7.28, 7.15], [-9.1, -5.47, 7.22], [-9.1, -5.46, 9.7], [-10.92, -7.28, 9.7], [-10.92, -7.28, 12.28], [-9.1, -5.46, 12.28], [-9.1, -5.46, 14.86], [-10.92, -7.28, 14.86], [-10.92, -7.28, 17.43], [-9.1, -5.46, 17.43], [-9.11, -5.45, 19.97], [-10.92, -7.27, 20.05], [-10.97, -7.23, 22.57], [-9.1, -5.5, 23.08], [-10.92, -3.64, 7.15], [-9.1, -1.82, 7.22], [-9.1, -1.82, 9.7], [-10.92, -3.64, 9.7], [-10.92, -3.64, 12.28], [-9.1, -1.82, 12.28], [-9.1, -1.82, 14.86], [-10.92, -3.64, 14.86], [-10.92, -3.64, 17.43], [-9.1, -1.82, 17.43], [-9.11, -1.84, 19.99], [-10.9, -3.68, 20.05], [-10.98, -3.56, 22.72], [-9.07, -1.86, 22.36], [-7.28, -7.28, 7.15], [-5.46, -5.47, 7.22], [-5.46, -5.46, 9.7], [-7.28, -7.28, 9.7], [-7.28, -7.28, 12.28], [-5.46, -5.46, 12.28], [-5.46, -5.46, 14.86], [-7.28, -7.28, 14.86], [-7.28, -7.28, 17.43], [-5.46, -5.46, 17.43], [-5.45, -5.46, 19.97], [-7.31, -7.25, 20.02], [-7.2, -7.35, 22.54], [-5.47, -5.42, 22.36], [-7.28, -3.64, 7.15], [-5.46, -1.82, 7.22], [-5.46, -1.82, 9.7], [-7.28, -3.64, 9.7], [-7.28, -3.64, 12.28], [-5.46, -1.82, 12.28], [-5.46, -1.82, 14.86], [-7.28, -3.64, 14.86], [-7.28, -3.64, 17.43], [-5.46, -1.82, 17.43], [-5.46, -1.83, 20.0], [-7.31, -3.68, 20.03], [-7.25, -3.63, 22.61], [-5.47, -1.83, 22.47], [-10.92, -10.92, 7.15], [-9.1, -9.11, 7.22], [-9.1, -9.1, 9.7], [-10.92, -10.92, 9.7], [-7.28, 0.0, 12.28], [-9.1, -9.1, 12.28], [-9.1, -9.1, 14.86], [-7.28, 0.0, 14.86], [-7.28, 0.0, 17.43], [-9.1, -9.1, 17.43], [-9.1, -9.11, 19.98], [-10.95, -10.9, 20.04], [-7.27, -0.1, 22.57], [-9.14, -9.04, 22.36], [-3.64, -7.28, 7.15], [-12.74, -5.47, 7.22], [-1.82, -5.46, 9.7], [-3.64, -7.28, 9.7], [-3.64, -7.28, 12.28], [-1.82, -5.46, 12.28], [-1.82, -5.46, 14.86], [-3.64, -7.28, 14.86], [-3.64, -7.28, 17.43], [-12.74, -5.46, 17.43], [-1.83, -5.44, 20.01], [-3.62, -7.32, 20.05], [-3.71, -7.19, 22.67], [-12.74, -5.48, 22.42], [-3.64, -3.64, 7.15], [-1.82, -1.82, 7.22], [-1.82, -1.82, 9.7], [-3.64, -3.64, 9.7], [-3.64, -3.64, 12.28], [-1.82, -1.82, 12.28], [-1.82, -1.82, 14.86], [-3.64, -3.64, 14.86], [-3.64, -3.64, 17.43], [-1.82, -1.82, 17.43], [-1.82, -1.82, 20.0], [-3.64, -3.62, 19.99], [-3.64, -3.64, 22.55], [-1.81, -1.77, 22.44], [-7.28, -10.92, 7.15], [-5.46, -9.11, 7.22], [-5.46, -9.1, 9.7], [-7.28, -10.92, 9.7], [-3.64, 0.0, 12.28], [-5.46, -9.1, 12.28], [-5.46, -9.1, 14.86], [-3.64, 0.0, 14.86], [-3.64, 0.0, 17.43], [-5.46, -9.1, 17.43], [-5.45, -9.11, 20.0], [-3.65, -0.01, 20.03], [-3.64, -0.02, 22.61], [-5.46, -9.12, 22.45], [-3.64, -10.92, 7.15], [-12.74, -9.11, 7.22], [-12.74, -9.1, 9.7], [-3.64, -10.92, 9.7], [0.0, 0.0, 12.28], [-12.74, -9.1, 12.28], [-12.74, -9.1, 14.86], [0.0, 0.0, 14.86], [0.0, 0.0, 17.43], [-12.74, -9.1, 17.43], [-12.75, -9.09, 20.0], [-14.53, -10.88, 20.03], [-0.04, -0.01, 22.59], [-12.75, -9.03, 22.96], [-4.92, -8.03, 45.8], [-5.92, -2.28, 46.63], [-5.19, -3.46, 44.17], [-6.02, -6.19, 44.06], [-5.16, -7.64, 41.77], [-5.99, -2.16, 41.77], [-5.17, -3.55, 39.45], [-6.01, -6.26, 39.46], [-5.16, -7.64, 37.14], [-5.99, -2.16, 37.14], [-5.17, -3.55, 34.82], [-6.01, -6.26, 34.82], [-5.16, -7.64, 32.51], [-5.99, -2.16, 32.51], [-5.17, -3.55, 30.19], [-6.01, -6.26, 30.19], [-5.14, -7.7, 27.87], [-5.95, -1.91, 28.02], [-4.9, -3.83, 26.39], [-5.87, -6.26, 25.55], [-12.2, -5.3, 45.8], [-5.92, -10.47, 46.63], [-1.55, -0.73, 44.17], [-2.38, -3.46, 44.06], [-12.45, -4.91, 41.77], [-5.99, -10.36, 41.77], [-1.53, -0.82, 39.45], [-2.37, -3.53, 39.46], [-12.45, -4.91, 37.14], [-5.99, -10.36, 37.14], [-1.53, -0.82, 34.82], [-2.37, -3.53, 34.82], [-12.45, -4.91, 32.51], [-5.99, -10.36, 32.51], [-1.53, -0.82, 30.19], [-2.37, -3.53, 30.19], [-12.48, -5.12, 27.96], [-6.23, -10.29, 28.01], [-1.19, -1.1, 26.45], [-2.22, -3.55, 25.66], [-8.56, -2.57, 45.8], [-13.2, -7.74, 46.63], [-12.48, -8.92, 44.17], [-9.66, -0.73, 44.06], [-8.81, -2.18, 41.77], [-13.27, -7.62, 41.77], [-12.45, -9.01, 39.45], [-9.65, -0.79, 39.46], [-8.81, -2.18, 37.14], [-13.27, -7.62, 37.14], [-12.45, -9.01, 34.82], [-9.65, -0.79, 34.82], [-8.81, -2.18, 32.51], [-13.27, -7.62, 32.51], [-12.45, -9.01, 30.19], [-9.65, -0.79, 30.19], [-8.71, -2.36, 28.0], [-13.2, -7.82, 27.64], [-12.38, -9.23, 25.16], [-9.51, -1.03, 25.57], [-8.56, -10.76, 45.8], [-9.56, -5.01, 46.63], [-8.83, -6.19, 44.17], [-9.66, -8.92, 44.06], [-8.81, -10.37, 41.77], [-9.63, -4.89, 41.77], [-8.81, -6.28, 39.45], [-9.65, -8.99, 39.46], [-8.81, -10.37, 37.14], [-9.63, -4.89, 37.14], [-8.81, -6.28, 34.82], [-9.65, -8.99, 34.82], [-8.81, -10.37, 32.51], [-9.63, -4.89, 32.51], [-8.81, -6.28, 30.19], [-9.65, -8.99, 30.19], [-9.24, -9.66, 27.6], [-9.62, -5.02, 27.74], [-8.77, -6.04, 25.2], [-9.36, -9.07, 25.0]], "largest_force_eV_per_A": 0.077}, "run_times": ["structure search with the learned potential PET-MAD and D3 (206 atoms): 226 s on 16 vCPUs (AMD EPYC).", "r²SCAN+rVV10 potentials and edges of a bulk crystal in our DFT code, 2 runs (2 to 4 atoms): 4 to 6 s each on 16 vCPUs (AMD EPYC, Intel Xeon).", "HSE06 band edges of a bulk crystal in our DFT code, 2 runs (2 to 4 atoms): 6 to 8 s each on 16 vCPUs (AMD EPYC, Intel Xeon).", "r²SCAN+rVV10 relaxation of a slab in our DFT code, 5 runs (80 to 206 atoms): 56 to 1,723 s each on 16 vCPUs (AMD EPYC).", "r²SCAN+rVV10 single point of a slab in our DFT code, 5 runs (80 to 206 atoms): 27 to 472 s each on 16 vCPUs (AMD EPYC)."]}